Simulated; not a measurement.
{"material": "I4₁md NbP(103) on Fm-3m CaF₂(111)", "family": "metals on semiconductors and insulators", "design": {"substrate": "CaF2", "film": "NbP", "fit": 1}, "method": "One abrupt interface between two stoichiometric slabs in vacuum, at 0 K, with the film strained to the substrate. Indices are on the axes of each space group's standard setting. Each crystal was relaxed beforehand in r²SCAN+rVV10 in VASP. The learned potential PET-MAD ranked its faces and endings, and with D3 chose the arrangement, and but for magnetic metals and some other magnets set the film's thinning and inner displacements and each slab's far face, which DFT holds as they are. r²SCAN+rVV10 in our DFT code (PAW, 480 eV, dipole correction) relaxed up to 6 Å on each side of the interface, and the same atoms of each slab alone, for up to three pairs of endings. The values are those of the pair with the highest work of separation less the cost of its two cuts, which is the potential's less what the bare slabs gain in DFT. Band edges are those of the unstrained bulk crystals in HSE06, plus any spin–orbit shift from r²SCAN in VASP, lined up by the atoms' potentials in each slab's middle, and followed to the interface along any field there.", "check_against_measurements": {"summary": "The barriers were compared with published measurements on 249 pairs, whatever face was measured and with a pair's two barriers related by its measured gap, and were 0.45 eV off for electrons and 0.53 for holes (root mean square), with the largest misses on wide gaps. Their differences between two substrates under one metal beat predicting none, though for electrons only narrowly without the gaps of over 5 eV, but those between two metals on one substrate didn't: they were 0.44 eV off against 0.38, though 70% of those measured at 0.2 eV or more had the right sign. The works were compared with those of 62 pairs, mostly from liquid drops on ceramics or glass and then raised by 28% (the median by which the solid metals' calculated surface energies exceed their liquids' measured surface tensions), and were 0.76 J/m² too high on average, most of all on nitrides, SiC and diamond, and their differences were worse than predicting none (1.04 against 0.54 J/m²). The dipole is unchecked. Where two metals' barriers were calculated to differ by 0.65 eV or more, the measured difference was typically a third of that, so a ranking of metals is the calculation's, and may not hold in real contacts. The 25 electron barriers that were calculated at 0.6 eV or less, with 1.5 eV or more for holes, were 0.5 eV too low on average. About a fifth of the library was added after this comparison: most of its magnets, ordered alloys and semimetals, every crystal of over 24 atoms, and those with Pr, Nd or a noble gas. Eleven electron barriers with those metals, seven of them Cr's, were then 0.77 eV off, or 0.43 without Cr on BN, which was 2.2 eV too low. Three more were stopped unfinished.", "properties": {"electron barrier": {"bar": "missed, with an error in a change of substrate of 0.63 eV, against a bar of 0.40 and 1.31 for predicting no change", "least_change_taken_as_resolved": "0.65 eV"}, "hole barrier": {"bar": "missed, with an error in a change of substrate of 0.80 eV, against a bar of 0.40 and 1.71 for predicting no change", "least_change_taken_as_resolved": "0.8 eV"}}, "failed": {"a barrier's change between two metals on one substrate": "an error of 0.44 eV, against a bar of 0.40 and 0.38 for predicting no change", "work of separation": "an error in a change of 1.04 J/m², against a bar of 0.45 and 0.54 for predicting no change"}}, "known_limit": "Against measurements of liquid metals on crystals with a gap, this method's works of separation did worse than predicting no change. They are those of ideal, clean faces, and can be many times the measured ones, above all on diamond, SiC and nitrides. Our DFT code often warns that a k-mesh, which is shifted off Γ, lacks the crystal's symmetry. For 107 bulk crystals with that warning, the HSE06 gaps were within 0.1 eV of VASP's. Its effect on the slabs is untested.", "warnings": ["Nothing tests how far the two crystals would react in time, or whether this interface could be grown. Other faces, endings or oxygen contents can give very different values."], "caution": "Some of these results are doubtful; see the notes after them.", "substrate": {"formula": "CaF2", "space_group": "Fm-3m", "lattice_lengths_A": [5.427, 5.427, 5.427], "face": "(111)", "cells_in_the_ending": 1, "outer_planes_before_relaxing": "F, Ca at 0.8 Å, F at 1.6 Å", "on_the_relaxed_bare_face": "each element's outermost atom lies at a depth of 0.0 Å for F and 0.8 Å for Ca", "hse06_gap_eV": 9.49, "r2scan_rvv10_gap_without_spin_orbit_coupling_eV": 7.94, "spin_orbit_coupling_included": false, "bare_ionisation_energy_eV": 9.65, "bare_electron_affinity_eV": 0.16}, "film": {"formula": "NbP", "space_group": "I4_1md", "lattice_lengths_A": [3.334, 3.334, 11.399], "face": "(103)", "cells_in_the_ending": 1, "outer_planes_before_relaxing": "P, NbP at 0.6 Å, Nb at 1.3 Å, P at 2.5 Å", "on_the_relaxed_bare_face": "each element's outermost atom lies at a depth of 0.0 Å for P and 0.7 Å for Nb", "note": "The lattice lengths are the unstrained crystal's, and the bare levels the strained film's.", "bare_work_function_eV": 5.0}, "fit": "3 cells of NbP(103) on 6 of CaF₂(111), with [31-1] along [10-1], in 76.5 Å² and 168 atoms; the film is strained by +2.4% and −1.5% in the plane and −0.3% along its normal", "values": {"electron_barrier_eV": 3.57, "hole_barrier_eV": 5.92, "work_of_separation_J_per_m2": 0.57, "shortest_distance_across_A": 2.1, "interface_dipole_eV": 1.26}, "standard_errors": {}, "definitions": {"electron_barrier_eV": "The substrate's conduction edge less the Fermi level.", "hole_barrier_eV": "The Fermi level less the substrate's valence edge.", "work_of_separation_J_per_m2": "The energy to part the interface into two relaxed slabs, with the film still strained.", "shortest_distance_across_A": "The shortest distance between an atom of the substrate and one of the film.", "interface_dipole_eV": "How far joining raises the film's levels against the substrate's, from where a common vacuum level puts them."}, "search": ["the learned potential PET-MAD, with D3's dispersion, relaxed 32 placings, and has a work of separation of 0.79 J/m² for this one", "CaF₂ ends, before relaxing and in one cell of its face, in F, Ca at 0.8 Å, F at 1.6 Å", "NbP ends, before relaxing and in one cell of its face, in P, NbP at 0.6 Å, Nb at 1.3 Å, P at 2.5 Å"], "other_endings": [], "bonding": "shortest distance across 2.10 Å (Nb–F, the film's atom first); contacts within 1.17 times their covalent radii and 0.7 Å of both atoms' shortest: Nb–F 3.9 per nm² at 2.10–2.29 Å, P–Ca 3.9 per nm² at 2.98–3.29 Å", "structure": {"cell_A": [[-7.675, 0.0, 0.0], [1.919, -9.97, 0.0], [0.0, 0.0, 44.8]], "symbols": "F Ca F F Ca F F Ca F F Ca F F Ca F F Ca F F Ca F F Ca F F Ca F F Ca F F Ca F F Ca F F Ca F F Ca F F Ca F F Ca F F Ca F F Ca F F Ca F F Ca F F Ca F F Ca F F Ca F F Ca F F Ca F F Ca F F Ca F F Ca F F Ca F F Ca F F Ca F F Ca F F Ca F F Ca F F Ca F F Ca F Nb Nb P P Nb Nb P P Nb Nb P P Nb Nb P P Nb Nb P P Nb Nb P P Nb Nb P P Nb Nb P P Nb Nb P P Nb Nb P P Nb Nb P P Nb Nb P P Nb Nb P P Nb Nb P P Nb Nb P P", "substrate_atoms": 108, "positions_from_the_learned_potential_A": [[-3.83, -6.64, 7.29], [-1.92, -5.54, 8.1], [-3.83, -4.43, 8.89], [-1.92, -5.54, 10.44], [-3.84, -4.43, 11.22], [-3.84, -6.65, 12.01], [-3.84, -4.43, 13.58], [-3.84, -6.65, 14.36], [-1.92, -5.54, 15.15], [-3.84, -6.65, 16.71], [-1.92, -5.54, 17.5], [-3.84, -4.43, 18.28], [-1.93, -5.53, 19.83], [-3.86, -4.48, 20.63], [-3.64, -6.69, 21.56], [-4.07, -4.52, 23.06], [-4.01, -6.62, 23.97], [-1.98, -5.8, 24.12], [-5.75, -3.32, 7.29], [-3.84, -2.22, 8.1], [-5.75, -1.11, 8.89], [-3.84, -2.22, 10.44], [-5.76, -1.11, 11.22], [-5.76, -3.32, 12.01], [-5.76, -1.11, 13.58], [-5.76, -3.32, 14.36], [-3.84, -2.22, 15.15], [-5.76, -3.32, 16.71], [-3.84, -2.22, 17.5], [-5.76, -1.11, 18.28], [-3.82, -2.2, 19.9], [-5.75, -1.11, 20.6], [-5.77, -3.34, 21.41], [-5.76, -1.12, 22.9], [-5.78, -3.19, 23.76], [-3.82, -2.34, 24.51], [0.0, -6.64, 7.29], [-5.75, -5.54, 8.1], [0.0, -4.43, 8.89], [-5.76, -5.54, 10.44], [-0.0, -4.43, 11.22], [0.0, -6.65, 12.01], [0.0, -4.43, 13.58], [0.0, -6.65, 14.36], [-5.76, -5.54, 15.15], [0.0, -6.65, 16.71], [-5.76, -5.54, 17.5], [0.0, -4.43, 18.28], [-5.77, -5.58, 19.92], [-0.03, -4.42, 20.62], [-0.18, -6.59, 21.54], [0.02, -4.26, 23.09], [0.11, -6.52, 23.82], [-5.99, -5.19, 25.05], [-1.91, -3.32, 7.29], [0.0, -2.22, 8.1], [-1.91, -1.11, 8.89], [0.0, -2.22, 10.44], [-1.92, -1.11, 11.22], [-1.92, -3.32, 12.01], [-1.92, -1.11, 13.58], [-1.92, -3.32, 14.36], [0.0, -2.22, 15.15], [-1.92, -3.32, 16.71], [0.0, -2.22, 17.5], [-1.92, -1.11, 18.28], [-0.02, -2.21, 19.9], [-1.9, -1.11, 20.65], [-1.99, -3.4, 21.47], [-1.66, -1.32, 23.14], [-2.07, -3.52, 23.75], [-6.92, -1.6, 25.12], [-1.91, -9.97, 7.29], [0.0, -8.86, 8.1], [-1.91, -7.75, 8.89], [0.0, -8.86, 10.44], [-1.92, -7.75, 11.22], [-3.84, -0.0, 12.01], [-1.92, -7.75, 13.58], [-3.84, 0.0, 14.36], [0.0, -8.86, 15.15], [-3.84, 0.0, 16.71], [0.0, -8.86, 17.5], [-1.92, -7.75, 18.28], [0.02, -8.84, 19.87], [-1.9, -7.75, 20.55], [-1.83, -9.92, 21.52], [-0.23, -8.7, 23.73], [-3.74, -0.24, 23.8], [-5.64, -7.97, 25.23], [-5.75, -9.97, 7.29], [-3.84, -8.86, 8.1], [-5.75, -7.75, 8.89], [-3.84, -8.86, 10.44], [-5.76, -7.75, 11.22], [0.0, -0.0, 12.01], [-5.76, -7.75, 13.58], [0.0, 0.0, 14.36], [-3.84, -8.86, 15.15], [0.0, 0.0, 16.71], [-3.84, -8.86, 17.5], [-5.76, -7.75, 18.28], [-3.82, -8.86, 19.87], [-5.74, -7.75, 20.59], [-5.76, -9.91, 21.44], [-5.74, -7.46, 22.83], [-5.72, -9.74, 23.71], [-3.45, -8.74, 23.96], [-1.91, -0.38, 37.43], [-4.43, -9.68, 37.03], [-3.41, -2.41, 37.51], [-0.03, -1.72, 36.67], [-3.93, -0.82, 35.43], [-0.81, -0.15, 34.74], [-4.08, -9.52, 34.67], [-2.25, -2.2, 34.09], [-6.07, -1.3, 32.84], [-2.93, -0.62, 32.22], [-0.47, -0.02, 32.21], [-3.08, -9.31, 31.58], [-0.52, -1.78, 30.34], [-5.06, -1.09, 29.71], [-2.6, -0.51, 29.73], [-5.22, -9.79, 29.07], [-2.63, -2.23, 27.84], [-7.17, -1.56, 27.21], [-4.72, -0.93, 27.22], [-1.54, -0.25, 26.66], [-0.63, -7.03, 37.43], [-5.07, -6.36, 37.03], [-2.14, -9.06, 37.51], [1.25, -8.37, 36.67], [-2.65, -7.47, 35.43], [0.47, -6.8, 34.74], [-4.72, -6.2, 34.67], [-0.98, -8.85, 34.09], [-4.79, -7.95, 32.84], [-1.65, -7.26, 32.22], [0.81, -6.67, 32.21], [-3.72, -5.99, 31.59], [0.75, -8.42, 30.35], [-3.78, -7.73, 29.72], [-1.33, -7.13, 29.74], [-5.86, -6.45, 29.09], [-1.37, -8.9, 27.89], [-5.89, -8.19, 27.28], [-3.42, -7.59, 27.23], [-0.29, -6.92, 26.77], [-1.27, -3.71, 37.43], [-5.71, -3.03, 37.03], [-2.77, -5.73, 37.51], [0.61, -5.04, 36.67], [-3.29, -4.15, 35.43], [-0.17, -3.48, 34.74], [-5.36, -2.87, 34.67], [-1.61, -5.53, 34.09], [-5.43, -4.62, 32.84], [-2.29, -3.94, 32.22], [0.17, -3.35, 32.21], [-4.36, -2.67, 31.58], [0.11, -5.09, 30.35], [-4.42, -4.4, 29.71], [-1.97, -3.8, 29.73], [-6.5, -3.14, 29.04], [-2.01, -5.55, 27.89], [-6.5, -4.92, 27.21], [-4.07, -4.26, 27.22], [-0.87, -3.62, 26.65]], "relaxed_positions_A": [[-3.83, -6.64, 7.29], [-1.92, -5.54, 8.1], [-3.83, -4.43, 8.89], [-1.92, -5.54, 10.44], [-3.84, -4.43, 11.22], [-3.84, -6.65, 12.01], [-3.84, -4.43, 13.58], [-3.84, -6.65, 14.36], [-1.92, -5.54, 15.15], [-3.84, -6.65, 16.71], [-1.92, -5.54, 17.5], [-3.84, -4.43, 18.28], [-1.9, -5.52, 19.79], [-3.86, -4.49, 20.65], [-3.68, -6.68, 21.4], [-4.07, -4.55, 23.04], [-4.05, -6.6, 24.13], [-1.98, -5.83, 24.02], [-5.75, -3.32, 7.29], [-3.84, -2.22, 8.1], [-5.75, -1.11, 8.89], [-3.84, -2.22, 10.44], [-5.76, -1.11, 11.22], [-5.76, -3.32, 12.01], [-5.76, -1.11, 13.58], [-5.76, -3.32, 14.36], [-3.84, -2.22, 15.15], [-5.76, -3.32, 16.71], [-3.84, -2.22, 17.5], [-5.76, -1.11, 18.28], [-3.82, -2.2, 19.87], [-5.74, -1.1, 20.62], [-5.76, -3.33, 21.38], [-5.77, -1.13, 22.89], [-5.77, -3.2, 23.78], [-3.8, -2.33, 24.42], [0.0, -6.64, 7.29], [-5.75, -5.54, 8.1], [0.0, -4.43, 8.89], [-5.76, -5.54, 10.44], [-0.0, -4.43, 11.22], [0.0, -6.65, 12.01], [0.0, -4.43, 13.58], [0.0, -6.65, 14.36], [-5.76, -5.54, 15.15], [0.0, -6.65, 16.71], [-5.76, -5.54, 17.5], [0.0, -4.43, 18.28], [-5.79, -5.56, 19.87], [-0.03, -4.42, 20.64], [-0.15, -6.6, 21.49], [0.03, -4.27, 23.05], [0.12, -6.54, 23.81], [-5.99, -5.23, 24.99], [-1.91, -3.32, 7.29], [0.0, -2.22, 8.1], [-1.91, -1.11, 8.89], [0.0, -2.22, 10.44], [-1.92, -1.11, 11.22], [-1.92, -3.32, 12.01], [-1.92, -1.11, 13.58], [-1.92, -3.32, 14.36], [0.0, -2.22, 15.15], [-1.92, -3.32, 16.71], [0.0, -2.22, 17.5], [-1.92, -1.11, 18.28], [-0.02, -2.2, 19.88], [-1.9, -1.11, 20.68], [-2.0, -3.4, 21.44], [-1.65, -1.33, 23.08], [-2.05, -3.53, 23.74], [-6.98, -1.63, 25.05], [-1.91, -9.97, 7.29], [0.0, -8.86, 8.1], [-1.91, -7.75, 8.89], [0.0, -8.86, 10.44], [-1.92, -7.75, 11.22], [-3.84, -0.0, 12.01], [-1.92, -7.75, 13.58], [-3.84, 0.0, 14.36], [0.0, -8.86, 15.15], [-3.84, 0.0, 16.71], [0.0, -8.86, 17.5], [-1.92, -7.75, 18.28], [0.02, -8.85, 19.84], [-1.9, -7.76, 20.57], [-1.85, -9.94, 21.5], [-0.22, -8.7, 23.54], [-3.74, -0.2, 23.82], [-5.71, -7.98, 25.17], [-5.75, -9.97, 7.29], [-3.84, -8.86, 8.1], [-5.75, -7.75, 8.89], [-3.84, -8.86, 10.44], [-5.76, -7.75, 11.22], [0.0, -0.0, 12.01], [-5.76, -7.75, 13.58], [0.0, 0.0, 14.36], [-3.84, -8.86, 15.15], [0.0, 0.0, 16.71], [-3.84, -8.86, 17.5], [-5.76, -7.75, 18.28], [-3.81, -8.88, 19.83], [-5.73, -7.73, 20.61], [-5.75, -9.89, 21.41], [-5.7, -7.37, 22.81], [-5.71, -9.76, 23.69], [-3.47, -8.7, 23.85], [-1.94, -0.41, 37.41], [-4.46, -9.71, 37.01], [-3.45, -2.44, 37.48], [-0.06, -1.75, 36.65], [-3.96, -0.85, 35.4], [-0.84, -0.18, 34.72], [-4.11, -9.55, 34.65], [-2.29, -2.23, 34.07], [-6.1, -1.33, 32.82], [-2.96, -0.65, 32.2], [-0.5, -0.05, 32.19], [-3.1, -9.33, 31.57], [-0.56, -1.8, 30.32], [-5.09, -1.11, 29.68], [-2.63, -0.52, 29.69], [-5.26, -9.82, 29.06], [-2.65, -2.24, 27.8], [-7.16, -1.59, 27.19], [-4.74, -0.93, 27.19], [-1.54, -0.26, 26.6], [-0.66, -7.06, 37.41], [-5.1, -6.38, 37.01], [-2.17, -9.08, 37.48], [1.22, -8.4, 36.65], [-2.68, -7.5, 35.4], [0.44, -6.83, 34.72], [-4.75, -6.22, 34.65], [-1.01, -8.88, 34.07], [-4.82, -7.98, 32.82], [-1.68, -7.29, 32.2], [0.78, -6.7, 32.19], [-3.74, -6.01, 31.57], [0.71, -8.44, 30.32], [-3.81, -7.76, 29.7], [-1.36, -7.15, 29.7], [-5.9, -6.48, 29.08], [-1.38, -8.91, 27.83], [-5.89, -8.22, 27.25], [-3.45, -7.6, 27.2], [-0.29, -6.93, 26.73], [-1.3, -3.74, 37.41], [-5.74, -3.06, 37.01], [-2.81, -5.76, 37.48], [0.58, -5.07, 36.65], [-3.32, -4.18, 35.4], [-0.2, -3.51, 34.72], [-5.39, -2.9, 34.65], [-1.65, -5.55, 34.07], [-5.46, -4.65, 32.82], [-2.32, -3.97, 32.2], [0.14, -3.38, 32.19], [-4.39, -2.69, 31.56], [0.07, -5.11, 30.32], [-4.45, -4.43, 29.68], [-2.0, -3.82, 29.69], [-6.54, -3.16, 29.04], [-2.05, -5.56, 27.84], [-6.52, -4.93, 27.19], [-4.1, -4.21, 27.18], [-0.87, -3.64, 26.6]], "largest_force_eV_per_A": 0.06}, "notes_on_the_results": {"warnings": ["The joined cell has rearranged, moving an atom of F in CaF₂ by 2.2 Å, and another search could end elsewhere."]}, "run_times": ["structure search with the learned potential PET-MAD and D3 (168 atoms): 420 s on 16 vCPUs (AMD EPYC).", "r²SCAN+rVV10 potentials and edges of a bulk crystal in our DFT code (3 atoms): 9 s on 16 vCPUs (Intel Xeon).", "HSE06 band edges of a bulk crystal in our DFT code (3 atoms): 5 s on 16 vCPUs (Intel Xeon).", "r²SCAN+rVV10 relaxation of a slab in our DFT code, 3 runs (60 to 168 atoms): 31 to 515 s each on 16 vCPUs (AMD EPYC).", "r²SCAN+rVV10 single point of a slab in our DFT code, 3 runs (60 to 168 atoms): 41 to 383 s each on 16 vCPUs (AMD EPYC)."]}